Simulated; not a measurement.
{"material": "I-42m Cu₂ZnGeSe₄(101) on P6₃mc CdBr₂(0001) [4H polytype]", "family": "junctions of semiconductors and insulators", "design": {"substrate": "CdBr2", "film": "Cu2ZnGeSe4", "fit": 1}, "method": "One abrupt interface between two stoichiometric slabs in vacuum, at 0 K, with the film strained to the substrate. Indices are on the axes of each space group's standard setting. Each crystal was relaxed beforehand in r²SCAN+rVV10 in VASP. The learned potential PET-MAD ranked its faces and endings, and with D3 chose the arrangement, and but for magnetic metals and some other magnets set the film's thinning and inner displacements and each slab's far face, which DFT holds as they are. r²SCAN+rVV10 in our DFT code (PAW, 480 eV, dipole correction) relaxed up to 6 Å on each side of the interface, and the same atoms of each slab alone, for up to three pairs of endings. The values are those of the pair with the highest work of separation less the cost of its two cuts, which is the potential's less what the bare slabs gain in DFT. Band edges are those of the unstrained bulk crystals in HSE06, plus any spin–orbit shift from r²SCAN in VASP, lined up by the atoms' potentials in each slab's middle, and followed to the interface along any field there.", "check_against_measurements": {"summary": "The valence offsets were compared with published measurements on 103 pairs, whatever face was measured, and the conduction offsets on 40, many of them derived from measured gaps. They were 0.91 and 0.93 eV off (root mean square). Half of the valence offsets were within 0.38 eV, but 19 missed by over 1 eV, and the worst by 3.9 eV. Sorted afterwards, those with a face that is said to be made neutral by a partly filled plane, or with a warning of a field, did no better than predicting no change, and those with a gap of over 6 eV were about 1.2 eV off. The work and the dipole are unchecked. About a fifth of the library was added after this comparison: most of its magnets, ordered alloys and semimetals, every crystal of over 24 atoms, and those with Pr, Nd or a noble gas.", "properties": {"valence offset": {"bar": "missed, with a mean error in a change of 0.92 eV, against a bar of 0.35 and 1.76 for predicting no change", "least_change_taken_as_resolved": "0.95 eV"}, "conduction offset": {"bar": "missed, with a mean error in a change of 0.70 eV, against a bar of 0.35 and 1.42 for predicting no change", "least_change_taken_as_resolved": "0.95 eV"}}}, "known_limit": "Our DFT code often warns that a k-mesh, which is shifted off Γ, lacks the crystal's symmetry. For 107 bulk crystals with that warning, the HSE06 gaps were within 0.1 eV of VASP's. Its effect on the slabs is untested.", "warnings": ["Nothing tests how far the two crystals would react in time, or whether this interface could be grown. Other faces, endings or oxygen contents can give very different values."], "substrate": {"formula": "CdBr2", "space_group": "P6_3mc", "lattice_lengths_A": [3.99, 3.99, 12.612], "face": "(0001)", "cells_in_the_ending": 1, "outer_planes_before_relaxing": "Br, Cd at 1.6 Å", "on_the_relaxed_bare_face": "each element's outermost atom lies at a depth of 0.0 Å for Br and 1.6 Å for Cd", "hse06_gap_eV": 3.89, "r2scan_rvv10_gap_without_spin_orbit_coupling_eV": 3.42, "spin_orbit_coupling_included": true, "bare_ionisation_energy_eV": 7.82, "bare_electron_affinity_eV": 3.94}, "film": {"formula": "Cu2ZnGeSe4", "space_group": "I-42m", "lattice_lengths_A": [5.562, 5.562, 11.136], "face": "(101)", "cells_in_the_ending": 1, "outer_planes_before_relaxing": "Se, Ge at 0.6 Å, Se at 1.2 Å, Cu at 1.8 Å", "on_the_relaxed_bare_face": "each element's outermost atom lies at a depth of 0.0 Å for Se, 1.1 Å for Ge, 1.5 Å for Cu and 2.8 Å for Zn", "note": "The lattice lengths are the unstrained crystal's, and the bare levels the strained film's.", "hse06_gap_eV": 0.8, "r2scan_rvv10_gap_without_spin_orbit_coupling_eV": 0.11, "spin_orbit_coupling_included": true, "bare_ionisation_energy_eV": 5.79, "bare_electron_affinity_eV": 5.0}, "fit": "3 cells of Cu₂ZnGeSe₄(101) on 8 of CdBr₂(0001), with [11-1] along [1-100], in 110.3 Å² and 216 atoms; the film is strained by +4.8% and +1.4% in the plane and −2.8% along its normal", "values": {"valence_offset_eV": 2.04, "conduction_offset_eV": -1.06, "work_of_separation_J_per_m2": 0.18, "shortest_distance_across_A": 3.49, "interface_dipole_eV": 0.0, "alignment": "straddling (type I), with the lower conduction edge in Cu₂ZnGeSe₄ and the higher valence edge in Cu₂ZnGeSe₄"}, "standard_errors": {"work_of_separation_J_per_m2": 0.01, "valence_offset_eV": 0.07, "conduction_offset_eV": 0.07, "interface_dipole_eV": 0.02, "shortest_distance_across_A": 0.01}, "definitions": {"valence_offset_eV": "The film's valence edge less the substrate's.", "conduction_offset_eV": "The film's conduction edge less the substrate's.", "work_of_separation_J_per_m2": "The energy to part the interface into two relaxed slabs, with the film still strained.", "shortest_distance_across_A": "The shortest distance between an atom of the substrate and one of the film.", "interface_dipole_eV": "How far joining raises the film's levels against the substrate's, from where a common vacuum level puts them.", "standard_errors": "Rough allowances for tied endings, a field in a slab, charge in r²SCAN's bands or a semimetal's gap on the k-mesh. They aren't statistical, and leave out the method's own error."}, "search": ["the learned potential PET-MAD, with D3's dispersion, relaxed 32 placings of 2 pairs of endings, and has a work of separation of 0.19 J/m² for this one", "CdBr₂ ends, before relaxing and in one cell of its face, in Br, Cd at 1.6 Å", "Cu₂ZnGeSe₄ ends, before relaxing and in one cell of its face, in Se, Ge at 0.6 Å, Se at 1.2 Å, Cu at 1.8 Å", "this CdBr₂ is the 4H polytype, with four planes of anions to a repeat"], "other_endings": ["in the same DFT with Cu₂ZnGeSe₄ ending in Cu, Se at 0.6 Å, Zn at 1.2 Å, Se at 1.9 Å, which ranks 0.03 J/m² behind: valence offset +2.17 eV, conduction offset −0.92 eV, dipole +0.05 eV and work of separation 0.16 J/m², with a bare ionisation energy of 5.71 eV for Cu₂ZnGeSe₄ and Se–Br nearest across (its joined cell's furthest atom, of Cu, moved 1.14 Å; less sure, for a rearranged bare slab)", "another pair of endings ties with the first, in this ranking or in the potential's alone, so its values could have come first"], "bonding": "shortest distance across 3.49 Å (Se–Br, the film's atom first); contacts within 1.17 times their covalent radii and 0.7 Å of both atoms' shortest: none", "structure": {"cell_A": [[0.0, 6.911, 0.0], [-15.96, 0.0, 0.0], [0.0, 0.0, 61.44]], "symbols": "Br Cd Br Br Cd Br Br Cd Br Br Cd Br Br Cd Br Br Cd Br Br Cd Br Br Cd Br Br Cd Br Br Cd Br Br Cd Br Br Cd Br Br Cd Br Br Cd Br Br Cd Br Br Cd Br Br Cd Br Br Cd Br Br Cd Br Br Cd Br Br Cd Br Br Cd Br Br Cd Br Br Cd Br Br Cd Br Br Cd Br Br Cd Br Br Cd Br Br Cd Br Br Cd Br Br Cd Br Br Cd Br Cu Se Zn Se Cu Se Ge Se Cu Se Zn Se Cu Se Ge Se Cu Se Zn Se Cu Se Ge Se Cu Se Zn Se Cu Se Ge Se Cu Se Zn Se Cu Se Ge Se Cu Se Zn Se Cu Se Ge Se Cu Se Zn Se Cu Se Ge Se Cu Se Zn Se Cu Se Ge Se Cu Se Zn Se Cu Se Ge Se Cu Se Zn Se Cu Se Ge Se Cu Se Zn Se Cu Se Ge Se Cu Se Zn Se Cu Se Ge Se Cu Se Zn Se Cu Se Ge Se Cu Se Zn Se Cu Se Ge Se Cu Se Zn Se Cu Se Ge Se", "substrate_atoms": 96, "positions_from_the_learned_potential_A": [[-11.97, 2.3, 6.68], [-9.97, 1.15, 8.25], [-11.97, 6.91, 9.81], [-9.97, 1.15, 12.95], [-11.97, 2.3, 14.52], [-11.97, 0.0, 16.09], [-11.97, 2.3, 19.25], [-9.97, 1.15, 20.83], [-11.97, 0.0, 22.4], [-9.99, 1.14, 25.49], [-11.96, 2.27, 27.1], [-11.95, 6.88, 28.66], [-13.96, 5.75, 6.68], [-11.97, 4.6, 8.25], [-13.96, 3.45, 9.81], [-11.97, 4.61, 12.95], [-13.96, 5.76, 14.52], [-13.96, 3.46, 16.09], [-13.96, 5.76, 19.25], [-11.97, 4.61, 20.83], [-13.96, 3.46, 22.4], [-11.97, 4.58, 25.53], [-13.95, 5.74, 27.07], [-13.96, 3.43, 28.67], [-7.98, 2.3, 6.68], [-5.98, 1.15, 8.25], [-7.98, 6.91, 9.81], [-5.98, 1.15, 12.95], [-7.98, 2.3, 14.52], [-7.98, 0.0, 16.09], [-7.98, 2.3, 19.25], [-5.98, 1.15, 20.83], [-7.98, 0.0, 22.4], [-5.95, 1.14, 25.53], [-7.96, 2.31, 26.98], [-8.01, 0.02, 28.6], [-9.97, 5.75, 6.68], [-7.98, 4.6, 8.25], [-9.97, 3.45, 9.81], [-7.98, 4.61, 12.95], [-9.97, 5.76, 14.52], [-9.97, 3.46, 16.09], [-9.97, 5.76, 19.25], [-7.98, 4.61, 20.83], [-9.97, 3.46, 22.4], [-7.94, 4.63, 25.5], [-9.97, 5.75, 27.03], [-9.91, 3.43, 28.58], [-3.99, 2.3, 6.68], [-1.99, 1.15, 8.25], [-3.99, 6.91, 9.81], [-2.0, 1.15, 12.95], [-3.99, 2.3, 14.52], [-3.99, 0.0, 16.09], [-3.99, 2.3, 19.25], [-2.0, 1.15, 20.83], [-3.99, 0.0, 22.4], [-1.98, 1.16, 25.55], [-3.98, 2.31, 27.1], [-3.95, 0.01, 28.67], [-5.98, 5.75, 6.68], [-3.99, 4.6, 8.25], [-5.98, 3.45, 9.81], [-3.99, 4.61, 12.95], [-5.98, 5.76, 14.52], [-5.98, 3.46, 16.09], [-5.98, 5.76, 19.25], [-3.99, 4.61, 20.83], [-5.98, 3.46, 22.4], [-3.99, 4.61, 25.54], [-5.97, 5.76, 27.13], [-5.99, 3.45, 28.65], [-15.96, 2.3, 6.68], [-13.96, 1.15, 8.25], [-15.96, 6.91, 9.81], [-13.96, 1.15, 12.95], [-0.0, 2.3, 14.52], [0.0, 0.0, 16.09], [-0.0, 2.3, 19.25], [-13.96, 1.15, 20.83], [0.0, 0.0, 22.4], [-13.95, 1.14, 25.54], [-15.94, 2.3, 27.11], [-15.92, 6.87, 28.63], [-1.99, 5.75, 6.68], [-15.96, 4.6, 8.25], [-2.0, 3.45, 9.81], [-15.96, 4.61, 12.95], [-2.0, 5.76, 14.52], [-2.0, 3.46, 16.09], [-2.0, 5.76, 19.25], [-15.96, 4.61, 20.83], [-2.0, 3.46, 22.4], [-15.95, 4.59, 25.53], [-1.98, 5.76, 27.06], [-2.0, 3.48, 28.66], [-11.7, 6.82, 54.03], [-13.67, 0.66, 54.76], [-13.25, 2.46, 53.33], [-9.72, 6.47, 52.98], [-14.3, 6.58, 52.68], [-0.59, 0.62, 51.97], [-10.87, 5.22, 51.27], [-12.92, 6.38, 50.71], [-12.41, 1.79, 50.2], [-9.22, 5.05, 49.51], [-14.03, 5.11, 48.9], [-0.21, 6.3, 48.31], [-10.32, 3.96, 47.68], [-12.36, 5.09, 47.05], [-11.89, 0.5, 46.49], [-13.97, 1.69, 45.93], [-13.52, 3.96, 45.27], [-10.28, 0.44, 44.67], [-15.09, 0.5, 44.06], [-11.91, 3.99, 43.48], [-11.38, 6.26, 42.84], [-13.42, 0.48, 42.21], [-12.95, 2.8, 41.65], [-9.71, 6.29, 41.1], [-14.58, 6.26, 40.44], [-0.7, 0.43, 39.84], [-10.83, 5.1, 39.23], [-12.97, 6.29, 38.64], [-12.44, 1.65, 38.01], [-9.16, 5.09, 37.37], [-14.01, 5.1, 36.82], [-0.12, 6.24, 36.25], [-10.23, 3.88, 35.51], [-12.41, 4.96, 35.02], [-11.8, 0.33, 34.36], [-13.83, 1.69, 33.77], [-13.59, 4.07, 33.12], [-15.63, 5.07, 32.41], [-15.54, 0.5, 32.68], [-11.68, 4.17, 31.62], [-1.06, 4.52, 54.03], [-3.03, 5.27, 54.76], [-2.61, 0.15, 53.33], [-15.04, 4.16, 52.98], [-3.66, 4.28, 52.68], [-5.91, 5.22, 51.97], [-0.23, 2.91, 51.27], [-2.28, 4.08, 50.71], [-1.77, 6.39, 50.2], [-14.54, 2.74, 49.51], [-3.39, 2.8, 48.9], [-5.53, 4.0, 48.31], [-15.64, 1.65, 47.68], [-1.72, 2.79, 47.05], [-1.25, 5.11, 46.49], [-3.33, 6.3, 45.93], [-2.88, 1.66, 45.27], [-15.6, 5.04, 44.67], [-4.45, 5.1, 44.06], [-1.27, 1.69, 43.48], [-0.74, 3.95, 42.84], [-2.78, 5.09, 42.21], [-2.31, 0.5, 41.65], [-15.03, 3.99, 41.1], [-3.94, 3.96, 40.44], [-6.02, 5.04, 39.84], [-0.19, 2.8, 39.23], [-2.33, 3.99, 38.64], [-1.8, 6.25, 38.01], [-14.48, 2.78, 37.37], [-3.37, 2.8, 36.82], [-5.44, 3.95, 36.25], [-15.54, 1.57, 35.5], [-1.76, 2.64, 35.03], [-1.17, 4.93, 34.37], [-3.21, 6.28, 33.77], [-2.91, 1.74, 33.11], [-4.97, 2.74, 32.43], [-4.88, 5.08, 32.65], [-1.01, 1.86, 31.61], [-6.38, 2.22, 54.03], [-8.35, 2.96, 54.76], [-7.93, 4.76, 53.33], [-4.4, 1.86, 52.98], [-8.98, 1.97, 52.68], [-11.23, 2.92, 51.97], [-5.55, 0.61, 51.27], [-7.6, 1.77, 50.71], [-7.09, 4.09, 50.2], [-3.9, 0.44, 49.51], [-8.71, 0.5, 48.9], [-10.85, 1.7, 48.31], [-5.0, 6.26, 47.68], [-7.04, 0.49, 47.05], [-6.57, 2.81, 46.49], [-8.65, 3.99, 45.93], [-8.2, 6.26, 45.27], [-4.96, 2.74, 44.67], [-9.77, 2.8, 44.06], [-6.59, 6.3, 43.48], [-6.06, 1.65, 42.84], [-8.1, 2.79, 42.21], [-7.63, 5.11, 41.65], [-4.39, 1.68, 41.1], [-9.26, 1.65, 40.44], [-11.34, 2.74, 39.84], [-5.51, 0.49, 39.23], [-7.65, 1.69, 38.64], [-7.12, 3.95, 38.01], [-3.84, 0.48, 37.37], [-8.69, 0.49, 36.82], [-10.76, 1.64, 36.25], [-4.91, 6.19, 35.52], [-7.09, 0.35, 35.02], [-6.49, 2.64, 34.37], [-8.52, 4.0, 33.77], [-8.24, 6.38, 33.1], [-10.29, 0.49, 32.41], [-10.22, 2.83, 32.66], [-6.34, 6.38, 31.58]], "relaxed_positions_A": [[-11.97, 2.3, 6.68], [-9.97, 1.15, 8.25], [-11.97, 6.91, 9.81], [-9.97, 1.15, 12.95], [-11.97, 2.3, 14.52], [-11.97, 0.0, 16.09], [-11.97, 2.3, 19.25], [-9.97, 1.15, 20.83], [-11.97, 0.0, 22.4], [-10.0, 1.14, 25.51], [-11.97, 2.28, 27.14], [-11.96, 6.88, 28.69], [-13.96, 5.75, 6.68], [-11.97, 4.6, 8.25], [-13.96, 3.45, 9.81], [-11.97, 4.61, 12.95], [-13.96, 5.76, 14.52], [-13.96, 3.46, 16.09], [-13.96, 5.76, 19.25], [-11.97, 4.61, 20.83], [-13.96, 3.46, 22.4], [-11.98, 4.58, 25.55], [-13.96, 5.74, 27.11], [-13.97, 3.43, 28.71], [-7.98, 2.3, 6.68], [-5.98, 1.15, 8.25], [-7.98, 6.91, 9.81], [-5.98, 1.15, 12.95], [-7.98, 2.3, 14.52], [-7.98, 0.0, 16.09], [-7.98, 2.3, 19.25], [-5.98, 1.15, 20.83], [-7.98, 0.0, 22.4], [-5.95, 1.14, 25.54], [-7.96, 2.31, 27.01], [-8.01, 0.03, 28.62], [-9.97, 5.75, 6.68], [-7.98, 4.6, 8.25], [-9.97, 3.45, 9.81], [-7.98, 4.61, 12.95], [-9.97, 5.76, 14.52], [-9.97, 3.46, 16.09], [-9.97, 5.76, 19.25], [-7.98, 4.61, 20.83], [-9.97, 3.46, 22.4], [-7.95, 4.64, 25.51], [-9.98, 5.76, 27.06], [-9.92, 3.44, 28.61], [-3.99, 2.3, 6.68], [-1.99, 1.15, 8.25], [-3.99, 6.91, 9.81], [-2.0, 1.15, 12.95], [-3.99, 2.3, 14.52], [-3.99, 0.0, 16.09], [-3.99, 2.3, 19.25], [-2.0, 1.15, 20.83], [-3.99, 0.0, 22.4], [-1.98, 1.17, 25.56], [-3.99, 2.32, 27.12], [-3.96, 0.02, 28.69], [-5.98, 5.75, 6.68], [-3.99, 4.6, 8.25], [-5.98, 3.45, 9.81], [-3.99, 4.61, 12.95], [-5.98, 5.76, 14.52], [-5.98, 3.46, 16.09], [-5.98, 5.76, 19.25], [-3.99, 4.61, 20.83], [-5.98, 3.46, 22.4], [-3.99, 4.62, 25.55], [-5.97, 5.76, 27.15], [-5.99, 3.45, 28.66], [-15.96, 2.3, 6.68], [-13.96, 1.15, 8.25], [-15.96, 6.91, 9.81], [-13.96, 1.15, 12.95], [0.0, 2.3, 14.52], [0.0, 0.0, 16.09], [0.0, 2.3, 19.25], [-13.96, 1.15, 20.83], [0.0, 0.0, 22.4], [-13.96, 1.15, 25.56], [-15.95, 2.3, 27.14], [-15.93, 6.88, 28.66], [-1.99, 5.75, 6.68], [-15.96, 4.6, 8.25], [-2.0, 3.45, 9.81], [-15.96, 4.61, 12.95], [-2.0, 5.76, 14.52], [-2.0, 3.46, 16.09], [-2.0, 5.76, 19.25], [-15.96, 4.61, 20.83], [-2.0, 3.46, 22.4], [-15.95, 4.59, 25.54], [-1.99, 5.77, 27.08], [-2.01, 3.49, 28.68], [-11.72, 6.74, 53.99], [-13.69, 0.57, 54.72], [-13.27, 2.37, 53.29], [-9.74, 6.38, 52.94], [-14.32, 6.49, 52.64], [-0.61, 0.53, 51.94], [-10.89, 5.13, 51.24], [-12.94, 6.29, 50.67], [-12.43, 1.7, 50.16], [-9.24, 4.96, 49.47], [-14.05, 5.02, 48.86], [-0.23, 6.22, 48.27], [-10.34, 3.87, 47.64], [-12.38, 5.01, 47.01], [-11.91, 0.42, 46.45], [-13.99, 1.6, 45.89], [-13.54, 3.87, 45.23], [-10.3, 0.35, 44.63], [-15.11, 0.41, 44.02], [-11.93, 3.91, 43.44], [-11.4, 6.17, 42.8], [-13.44, 0.4, 42.17], [-12.97, 2.72, 41.61], [-9.73, 6.21, 41.06], [-14.6, 6.17, 40.4], [-0.72, 0.35, 39.8], [-10.85, 5.01, 39.19], [-12.99, 6.21, 38.6], [-12.46, 1.56, 37.97], [-9.18, 5.0, 37.34], [-14.03, 5.01, 36.78], [-0.11, 6.19, 36.23], [-10.2, 3.82, 35.38], [-12.43, 4.91, 34.99], [-11.8, 0.29, 34.36], [-13.77, 1.72, 33.73], [-13.61, 4.09, 33.04], [-15.65, 5.09, 32.41], [-15.57, 0.54, 32.8], [-11.64, 4.24, 31.66], [-1.08, 4.43, 53.99], [-3.05, 5.18, 54.72], [-2.63, 0.07, 53.29], [-15.06, 4.08, 52.94], [-3.68, 4.19, 52.64], [-5.93, 5.14, 51.94], [-0.25, 2.83, 51.24], [-2.3, 3.99, 50.67], [-1.79, 6.31, 50.16], [-14.56, 2.66, 49.47], [-3.41, 2.72, 48.86], [-5.55, 3.91, 48.27], [-15.66, 1.57, 47.64], [-1.74, 2.7, 47.01], [-1.27, 5.02, 46.45], [-3.35, 6.21, 45.89], [-2.9, 1.57, 45.23], [-15.62, 4.96, 44.63], [-4.47, 5.02, 44.02], [-1.29, 1.6, 43.44], [-0.76, 3.87, 42.8], [-2.8, 5.0, 42.17], [-2.33, 0.41, 41.61], [-15.05, 3.9, 41.06], [-3.96, 3.87, 40.4], [-6.04, 4.95, 39.8], [-0.21, 2.71, 39.19], [-2.35, 3.9, 38.6], [-1.82, 6.17, 37.97], [-14.5, 2.7, 37.34], [-3.39, 2.71, 36.78], [-5.43, 3.9, 36.23], [-15.51, 1.52, 35.39], [-1.78, 2.6, 35.0], [-1.16, 4.89, 34.36], [-3.13, 6.32, 33.72], [-2.94, 1.77, 33.04], [-4.99, 2.77, 32.43], [-4.93, 5.12, 32.8], [-0.98, 1.93, 31.66], [-6.4, 2.13, 53.99], [-8.37, 2.88, 54.72], [-7.95, 4.67, 53.29], [-4.42, 1.77, 52.94], [-9.0, 1.89, 52.64], [-11.25, 2.83, 51.94], [-5.57, 0.52, 51.24], [-7.62, 1.69, 50.67], [-7.11, 4.0, 50.16], [-3.92, 0.35, 49.47], [-8.73, 0.41, 48.86], [-10.87, 1.61, 48.27], [-5.02, 6.17, 47.64], [-7.06, 0.4, 47.01], [-6.59, 2.72, 46.45], [-8.67, 3.91, 45.89], [-8.22, 6.18, 45.23], [-4.98, 2.65, 44.63], [-9.79, 2.71, 44.02], [-6.61, 6.21, 43.44], [-6.08, 1.56, 42.8], [-8.12, 2.7, 42.17], [-7.65, 5.02, 41.61], [-4.41, 1.6, 41.06], [-9.28, 1.57, 40.4], [-11.36, 2.65, 39.8], [-5.53, 0.4, 39.19], [-7.67, 1.6, 38.6], [-7.14, 3.86, 37.97], [-3.86, 0.39, 37.34], [-8.71, 0.41, 36.78], [-10.75, 1.59, 36.23], [-4.88, 6.12, 35.38], [-7.1, 0.3, 35.0], [-6.49, 2.59, 34.37], [-8.46, 4.04, 33.73], [-8.27, 6.4, 33.04], [-10.32, 0.51, 32.41], [-10.26, 2.86, 32.79], [-6.32, 6.46, 31.63]], "largest_force_eV_per_A": 0.013}, "run_times": ["structure search with the learned potential PET-MAD and D3 (216 atoms): 595 s on 16 vCPUs (AMD EPYC).", "r²SCAN+rVV10 potentials and edges of a bulk crystal in our DFT code, 2 runs (6 to 8 atoms): 5 to 9 s each on 16 vCPUs (AMD EPYC, Intel Xeon).", "HSE06 band edges of a bulk crystal in our DFT code, 2 runs (6 to 8 atoms): 9 to 12 s each on 16 vCPUs (AMD EPYC).", "r²SCAN+rVV10 relaxation of a slab in our DFT code, 5 runs (96 to 216 atoms): 27 to 1,394 s each on 16 vCPUs (AMD EPYC, Intel Xeon).", "r²SCAN+rVV10 single point of a slab in our DFT code, 2 runs (216 atoms): 382 to 400 s each on 60 vCPUs (Intel Xeon).", "r²SCAN+rVV10 single point of a slab in our DFT code, 3 runs (96 to 120 atoms): 106 to 231 s each on 16 vCPUs (Intel Xeon)."]}